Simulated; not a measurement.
{"series": "Paramagnetic Rh as an interstitial, at the charge 0, with S = 1/2", "what_changes": "the host or the site, and with them perhaps the atom that holds the spin", "about": "These values are gathered from the members' own records, and the series may have further members that aren't given here. A pair of members is compared in the methods that have both. The methods disagree on it if two put it in opposite orders, each by more than any stated margin, and it's otherwise too close to tell if one is within that margin. Signs are counted likewise. A percentage is null where the mean size is within the margin. Agreement between methods doesn't show that they're right.", "quantities": [{"quantity": "the isotropic hyperfine coupling of ¹⁰³Rh, in MHz", "methods_and_checks": ["These are calculated by DFT in VASP, in HSE06, a dielectric-dependent PBE0, r²SCAN and PBEsol, all at HSE06's static structure, with no spin–orbit coupling. Even in the hybrids, a small isotropic part can be off by tens of per cent or more for that reason, as each record's tests on radicals show. Each cell has one k-point. For the same spin density a coupling goes as 1/S. Against measured couplings, HSE06's median error in size was 7% for nuclei other than transition-metal guests' own, which passed our check, and 39% for those, which missed it: d³ and d⁵ ions were too small, and the d⁷ and d⁸ ions of Co, Ni and Cu too large."], "members": [{"member": "Rh_i(0) in 4H-SiC", "HSE06": 22.9, "DD-PBE0": 19.5, "r²SCAN": 23.7, "PBEsol": 12.1}, {"member": "Rh_i(0) in monoclinic HfO₂", "note": "never the lowest charge", "HSE06": 110.0, "DD-PBE0": 107.0, "r²SCAN": 125.0, "PBEsol": 61.4}, {"member": "Rh_i(0) in silicon", "note": "its one k-point may be rough. In PBEsol this coupling differs between the one k-point and a mesh by 11% of the larger.", "HSE06": 33.7, "DD-PBE0": 22.2, "r²SCAN": 32.9}, {"member": "Rh_i(0) in wurtzite GaN", "HSE06": 38.9, "DD-PBE0": 36.5, "r²SCAN": 45.9, "PBEsol": 22.4}, {"member": "Rh_i(0) in zinc-blende GaAs", "HSE06": 51.1, "DD-PBE0": 36.9, "r²SCAN": 58.3, "PBEsol": 23.7}, {"member": "Rh_i(0) in α-Al₂O₃", "HSE06": 102.0, "DD-PBE0": 114.0, "r²SCAN": 126.0, "PBEsol": 62.1}, {"member": "Rh_i(0) in β-Si₃N₄", "HSE06": 85.2, "DD-PBE0": 87.1, "r²SCAN": 107.0, "PBEsol": 51.7}]}, {"quantity": "the net spin in the space that is nearer to the guest than to any other atom, in electrons", "methods_and_checks": ["These are calculated by DFT in VASP, in HSE06, a dielectric-dependent PBE0, r²SCAN and PBEsol, all at HSE06's static structure, with no spin–orbit coupling. Even in the hybrids, a small isotropic part can be off by tens of per cent or more for that reason, as each record's tests on radicals show. Each cell has one k-point. For the same spin density a coupling goes as 1/S. Against measured couplings, HSE06's median error in size was 7% for nuclei other than transition-metal guests' own, which passed our check, and 39% for those, which missed it: d³ and d⁵ ions were too small, and the d⁷ and d⁸ ions of Co, Ni and Cu too large."], "members": [{"member": "Rh_i(0) in 4H-SiC", "HSE06": 0.264, "DD-PBE0": 0.248, "r²SCAN": 0.237, "PBEsol": 0.212}, {"member": "Rh_i(0) in monoclinic HfO₂", "note": "never the lowest charge", "HSE06": 0.796, "DD-PBE0": 0.788, "r²SCAN": 0.769, "PBEsol": 0.696}, {"member": "Rh_i(0) in silicon", "note": "its one k-point may be rough", "HSE06": 0.487, "DD-PBE0": 0.375, "r²SCAN": 0.387, "PBEsol": 0.257}, {"member": "Rh_i(0) in wurtzite GaN", "HSE06": 0.604, "DD-PBE0": 0.583, "r²SCAN": 0.559, "PBEsol": 0.506}, {"member": "Rh_i(0) in zinc-blende GaAs", "HSE06": 0.72, "DD-PBE0": 0.621, "r²SCAN": 0.658, "PBEsol": 0.536}, {"member": "Rh_i(0) in α-Al₂O₃", "HSE06": 0.81, "DD-PBE0": 0.825, "r²SCAN": 0.801, "PBEsol": 0.739}, {"member": "Rh_i(0) in β-Si₃N₄", "HSE06": 0.881, "DD-PBE0": 0.881, "r²SCAN": 0.866, "PBEsol": 0.815}], "agreement": {"margin": 0.02, "all methods": {"on_each_member's_sign": {"agree": 7, "disagree": 0}, "on_each_pair's_order": {"agree": 20, "disagree": 0, "too_close_to_tell": 1}}, "DD-PBE0 against HSE06": {"on_each_member's_sign": {"agree": 7, "disagree": 0}, "on_each_pair's_order": {"agree": 20, "disagree": 0, "too_close_to_tell": 1}, "mean_difference": -0.0344, "mean_absolute_difference_as_percent_of_the_mean_size": 5.9, "mean_absolute_difference_in_changes_between_members_as_percent_of_their_mean_size": 22.0}, "r²SCAN against HSE06": {"on_each_member's_sign": {"agree": 7, "disagree": 0}, "on_each_pair's_order": {"agree": 20, "disagree": 0, "too_close_to_tell": 1}, "mean_difference": -0.0407, "mean_absolute_difference_as_percent_of_the_mean_size": 6.2, "mean_absolute_difference_in_changes_between_members_as_percent_of_their_mean_size": 14.3}, "PBEsol against HSE06": {"on_each_member's_sign": {"agree": 7, "disagree": 0}, "on_each_pair's_order": {"agree": 20, "disagree": 0, "too_close_to_tell": 1}, "mean_difference": -0.114, "mean_absolute_difference_as_percent_of_the_mean_size": 17.6, "mean_absolute_difference_in_changes_between_members_as_percent_of_their_mean_size": 29.7}}}]}